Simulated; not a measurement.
{"formula": "Co2Al3Si", "space_group": "Fd-3m", "property": "phonon-limited electrical resistivity", "method": {"name": "An attempt at harmonic phonons and their coupling to the electrons by linear response in r²SCAN, without spin–orbit coupling, and then at the Boltzmann equation, whose result our own script scales to the converged plasma energy", "program": "dft"}, "notes": ["The DFT code relaxed the crystal again in r²SCAN, where its volume is the same. Linear response gave its harmonic phonons and their coupling to the electrons, on a mesh that stands for a supercell 15 Å wide. The electrons' smearing of 0.4 eV, with which the phonons were calculated, can hide a weak charge-density wave. For the sums over the Fermi surface, the phonons and their coupling were interpolated onto a much denser mesh."], "caution": "Some of these results are doubtful; see the notes after them.", "structure": {"origin_choice": 2, "cell": {"a": 10.618}, "sites": [["Co", "32e", 0.2161, 0.2161, 0.2161], ["Al", "48f", 0.4249, 0.125, 0.125], ["Si", "16c", 0, 0, 0]], "relaxed_in": "r²SCAN", "starting_structure": "a guess, made by putting other elements into another crystal's structure, and relaxing or resizing it with learned potentials"}, "values": {"resistivity_300K_microohm_cm": null}, "ground_state": {"method": "r²SCAN", "program": "dft", "energy_above_hull_meV_per_atom": 0, "magnetic_order": "none"}, "notes_on_the_results": {"notes": ["No value is given. Its Fermi surface has features that are too fine for the mesh. There were 2 runs, in which the phonons' mesh, the k-points and the Fermi surface's mesh stood for supercells of the following widths. At 15, 30 and 90 Å, the Fermi surface wasn't well resolved, and λ was 0.49. At 15, 30 and 120 Å, the same happened. No larger mesh was tried, by our limits on a calculation's memory and time.", "The run's numbers follow all the same. They may be far off.", "By the Boltzmann equation, phonons give a perfect crystal 40.8 μΩ cm at 300 K.", "Carriers, in r²SCAN: a plasma energy of 2.07 eV, 0.39 states per eV per atom at the Fermi level, and a root mean square speed of 0.23 × 10⁶ m/s. The density of states is averaged over much less than 0.1 eV, and a mean over that range differs from it.", "Scattering: λ = 0.49, and λ_tr = 0.37 with each collision counted by how much it turns the current. Half of λ_tr comes from phonons under 29.6 meV. The lifetime, by Drude's formula, is 27.9 fs.", "In μΩ cm, the resistivity is 1207 λ_tr over the square of the plasma energy in eV, times 0.88 for how fully 300 K excites the phonons, and times 0.44 for the rest: the current favours the states that scatter least, and the bands change within kT of the Fermi level. With only the temperature and the phonons' excitation changed, as in Ziman's formula, it rises by 0.414% per K at 300 K, and falls to 2.90 μΩ cm at 77 K, where that formula errs high. Half of the resistivity at 77 K comes from phonons under 26.6 meV.", "The mean free path, weighted by the current, is 39.7 nm. A square wire 8 nm wide along an edge of the cubic cell would have 112 μΩ cm, if its walls scatter every electron diffusely. Wires in other directions may differ: in our two tests on cubic metals, they gave up to 7% more in NiAl, and about twice as much in ReO₃.", "By Drude's formula, the resistivity is scaled from the plasma energy on the Fermi surface's mesh to the converged one. The mean free path isn't scaled, and its change with the mesh isn't given. With an eighth of the points on the mesh for the Fermi surface, the resistivity comes out 2% lower, and the wire's differs by 1%. The density of states on the mesh for the Fermi surface is 12% above the converged one, so λ is probably about as much too high. The figure that is given for the states at the Fermi level is the converged one, and not the mesh's. These numbers are from the run at 15, 30 and 120 Å."], "on_the_method": {"known_error": "In our tests it gave 0.35 to 1.6 times the measured resistivities of 37 compounds, and typically 0.85 times. Those runs had passed the checks that this one failed."}}, "run_times": {"this_property": ["r²SCAN single point, 2 runs (24 atoms): 8 s (3×3×3 k-mesh) and 15 s (7×7×7 k-mesh) on 4 vCPUs.", "r²SCAN relaxation (24 atoms, 5×5×5 k-mesh, 2 steps): 5 s on 16 vCPUs (AMD EPYC).", "r²SCAN DFPT electron–phonon coupling with its ground state, Boltzmann resistivity and Eliashberg equations, 2 runs (24 atoms, 4×4×4 k-mesh, 2×2×2 q-mesh): 28 min (12×12×12 fine k- and q-mesh) and 29 min (16×16×16 fine k- and q-mesh) on 60 vCPUs (Intel Xeon).", "Together these used 58 vCPU-hours."]}}